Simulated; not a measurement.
{"material": "R-3m GeSb₂Te₄(0001) on P6₃/mmc Zr₂N₂S(0001)", "family": "junctions of semiconductors and insulators", "design": {"substrate": "Zr2N2S", "film": "GeSb2Te4", "fit": 1}, "method": "One abrupt interface between two stoichiometric slabs in vacuum, at 0 K, with the film strained to the substrate. Indices are on the axes of each space group's standard setting. Each crystal was relaxed beforehand in r²SCAN+rVV10 in VASP. The learned potential PET-MAD ranked its faces and endings, and with D3 chose the arrangement, and but for magnetic metals and some other magnets set the film's thinning and inner displacements and each slab's far face, which DFT holds as they are. r²SCAN+rVV10 in our DFT code (PAW, 480 eV, dipole correction) relaxed up to 6 Å on each side of the interface, and the same atoms of each slab alone, for up to three pairs of endings. The values are those of the pair with the highest work of separation less the cost of its two cuts, which is the potential's less what the bare slabs gain in DFT. Band edges are those of the unstrained bulk crystals in HSE06, plus any spin–orbit shift, lined up by the atoms' potentials in each slab's middle, and followed to the interface along any field there. The spin–orbit shifts of GeSb₂Te₄ are HSE06's own, on that build. They're how far the whole zone's edges move, against the mean potential, when the coupling is turned on. The spin–orbit shifts of Zr₂N₂S are from r²SCAN in VASP.", "check_against_measurements": {"summary": "The valence offsets were compared with published measurements on 103 pairs, whatever face was measured, and the conduction offsets on 40, many of them derived from measured gaps. They were 0.91 and 0.93 eV off (root mean square). Half of the valence offsets were within 0.38 eV, but 19 missed by over 1 eV, and the worst by 3.9 eV. Sorted afterwards, those with a face that is said to be made neutral by a partly filled plane, or with a warning of a field, did no better than predicting no change, and those with a gap of over 6 eV were about 1.2 eV off. The work and the dipole are unchecked. About a fifth of the library was added after this comparison: most of its magnets, ordered alloys and semimetals, every crystal of over 24 atoms, and those with Pr, Nd or a noble gas.", "properties": {"valence offset": {"bar": "missed, with a mean error in a change of 0.92 eV, against a bar of 0.35 and 1.76 for predicting no change", "least_change_taken_as_resolved": "0.95 eV"}, "conduction offset": {"bar": "missed, with a mean error in a change of 0.70 eV, against a bar of 0.35 and 1.42 for predicting no change", "least_change_taken_as_resolved": "0.95 eV"}}}, "known_limit": "Our DFT code often warns that a k-mesh, which is shifted off Γ, lacks the crystal's symmetry. For 107 bulk crystals with that warning, the HSE06 gaps were within 0.1 eV of VASP's. Its effect on the slabs is untested.", "warnings": ["GeSb₂Te₄ is a small ordered cell, which stands for a crystal whose mixed atoms are usually disordered. Its gap and band edges may differ from a random one's by a few tenths of an eV.", "Nothing tests how far the two crystals would react in time, or whether this interface could be grown. Other faces, endings or oxygen contents can give very different values."], "caution": "Some of these results are doubtful; see the notes after them.", "substrate": {"formula": "Zr2N2S", "space_group": "P6_3/mmc", "lattice_lengths_A": [3.612, 3.612, 12.842], "face": "(0001)", "cells_in_the_ending": 1, "outer_planes_before_relaxing": "N, Zr at 0.4 Å, S at 2.3 Å", "on_the_relaxed_bare_face": "each element's outermost atom lies at a depth of 0.0 Å for N, 0.5 Å for Zr and 2.4 Å for S", "hse06_gap_eV": 1.43, "r2scan_rvv10_gap_without_spin_orbit_coupling_eV": 0.88, "spin_orbit_coupling_included": true, "bare_ionisation_energy_eV": 5.73, "bare_electron_affinity_eV": 4.3}, "film": {"formula": "GeSb2Te4", "space_group": "R-3m", "lattice_lengths_A": [4.26, 4.26, 41.25], "face": "(0001)", "cells_in_the_ending": 1, "outer_planes_before_relaxing": "Te, Sb at 1.7 Å", "on_the_relaxed_bare_face": "each element's outermost atom lies at a depth of 0.0 Å for Te, 1.7 Å for Sb and 5.5 Å for Ge", "note": "The lattice lengths are the unstrained crystal's, and the bare levels the strained film's.", "hse06_gap_eV": 0.12, "r2scan_rvv10_gap_without_spin_orbit_coupling_eV": 0.31, "spin_orbit_coupling_included": true, "bare_ionisation_energy_eV": 4.47, "bare_electron_affinity_eV": 4.34}, "fit": "3 cells of GeSb₂Te₄(0001) on 4 of Zr₂N₂S(0001), with [1-100] along [11-20], in 45.2 Å² and 122 atoms; the film is strained by −2.1% and −2.1% in the plane and +2.3% along its normal", "values": {"valence_offset_eV": 1.15, "conduction_offset_eV": -0.16, "work_of_separation_J_per_m2": 0.34, "shortest_distance_across_A": 3.28, "interface_dipole_eV": -0.12, "alignment": "straddling (type I), with the lower conduction edge in GeSb₂Te₄ and the higher valence edge in GeSb₂Te₄"}, "standard_errors": {}, "definitions": {"valence_offset_eV": "The film's valence edge less the substrate's.", "conduction_offset_eV": "The film's conduction edge less the substrate's.", "work_of_separation_J_per_m2": "The energy to part the interface into two relaxed slabs, with the film still strained.", "shortest_distance_across_A": "The shortest distance between an atom of the substrate and one of the film.", "interface_dipole_eV": "How far joining raises the film's levels against the substrate's, from where a common vacuum level puts them."}, "search": ["the learned potential PET-MAD, with D3's dispersion, relaxed 32 placings, and has a work of separation of 0.36 J/m² for this one", "Zr₂N₂S ends, before relaxing and in one cell of its face, in N, Zr at 0.4 Å, S at 2.3 Å", "GeSb₂Te₄ ends, before relaxing and in one cell of its face, in Te, Sb at 1.7 Å"], "other_endings": [], "bonding": "shortest distance across 3.28 Å (Te–N, the film's atom first); contacts within 1.17 times their covalent radii and 0.7 Å of both atoms' shortest: none", "structure": {"cell_A": [[7.223, 0.0, 0.0], [-3.612, 6.256, 0.0], [0.0, 0.0, 67.2]], "symbols": "N Zr S Zr N N Zr S Zr N N Zr S Zr N N Zr S Zr N N Zr S Zr N N Zr S Zr N N Zr S Zr N N Zr S Zr N N Zr S Zr N N Zr S Zr N N Zr S Zr N N Zr S Zr N N Zr S Zr N N Zr S Zr N N Zr S Zr N N Zr S Zr N Te Sb Te Ge Te Sb Te Te Sb Te Ge Te Sb Te Te Sb Te Ge Te Sb Te Te Sb Te Ge Te Sb Te Te Sb Te Ge Te Sb Te Te Sb Te Ge Te Sb Te", "substrate_atoms": 80, "positions_from_the_learned_potential_A": [[1.81, 1.05, 7.59], [0.0, 2.09, 8.13], [0.0, 0.0, 10.0], [-0.0, 2.09, 11.9], [1.81, 1.04, 12.33], [0.0, 2.09, 14.08], [1.81, 1.04, 14.52], [0.0, 0.0, 16.42], [1.81, 1.04, 18.31], [0.0, 2.09, 18.76], [1.81, 1.04, 20.5], [0.0, 2.09, 20.94], [0.0, 0.0, 22.84], [0.0, 2.09, 24.73], [1.81, 1.04, 25.18], [-0.0, 2.09, 26.91], [1.81, 1.05, 27.34], [3.61, 6.25, 29.25], [1.8, 1.05, 31.08], [-0.02, 2.05, 31.62], [0.0, 4.18, 7.59], [-1.8, 5.22, 8.13], [-1.81, 3.13, 10.0], [-1.81, 5.21, 11.9], [0.0, 4.17, 12.33], [-1.81, 5.21, 14.08], [0.0, 4.17, 14.52], [-1.81, 3.13, 16.42], [0.0, 4.17, 18.31], [-1.81, 5.21, 18.76], [0.0, 4.17, 20.5], [-1.81, 5.21, 20.94], [-1.81, 3.13, 22.84], [-1.81, 5.21, 24.73], [0.0, 4.17, 25.18], [-1.81, 5.21, 26.91], [-0.0, 4.17, 27.34], [5.41, 3.13, 29.26], [0.0, 4.16, 31.12], [-1.77, 5.22, 31.63], [5.42, 1.05, 7.59], [3.61, 2.09, 8.13], [3.61, 0.0, 10.0], [3.61, 2.09, 11.9], [5.42, 1.04, 12.33], [3.61, 2.09, 14.08], [5.42, 1.04, 14.52], [3.61, 0.0, 16.42], [5.42, 1.04, 18.31], [3.61, 2.09, 18.76], [5.42, 1.04, 20.5], [3.61, 2.09, 20.94], [3.61, 0.0, 22.84], [3.61, 2.09, 24.73], [5.42, 1.04, 25.18], [3.61, 2.09, 26.91], [5.42, 1.05, 27.34], [3.61, 0.0, 29.25], [5.4, 1.04, 31.11], [3.58, 2.12, 31.62], [3.61, 4.18, 7.59], [1.81, 5.22, 8.13], [1.81, 3.13, 10.0], [1.8, 5.21, 11.9], [3.61, 4.17, 12.33], [1.81, 5.21, 14.08], [3.61, 4.17, 14.52], [1.81, 3.13, 16.42], [3.61, 4.17, 18.31], [1.81, 5.21, 18.76], [3.61, 4.17, 20.5], [1.81, 5.21, 20.94], [1.81, 3.13, 22.84], [1.81, 5.21, 24.73], [3.61, 4.17, 25.18], [1.81, 5.21, 26.91], [3.61, 4.17, 27.34], [1.8, 3.13, 29.25], [3.61, 4.19, 31.12], [1.8, 5.22, 31.63], [1.7, 1.03, 59.61], [0.5, 3.12, 57.87], [2.9, 3.12, 55.82], [1.7, 1.04, 54.13], [0.5, 3.12, 52.41], [6.52, 1.04, 50.36], [1.7, 1.04, 48.62], [0.49, 3.12, 45.58], [2.9, 3.12, 43.84], [1.7, 1.04, 41.79], [0.5, 3.12, 40.07], [6.54, 1.06, 38.39], [1.71, 1.03, 36.36], [0.5, 3.2, 34.57], [5.31, 3.12, 59.61], [4.11, 5.21, 57.87], [-0.71, 5.21, 55.82], [5.31, 3.12, 54.13], [4.11, 5.21, 52.41], [2.91, 3.12, 50.36], [5.32, 3.12, 48.62], [4.11, 5.2, 45.58], [-0.71, 5.21, 43.84], [5.31, 3.12, 41.79], [4.11, 5.21, 40.07], [2.91, 3.09, 38.39], [5.32, 3.12, 36.3], [4.04, 5.17, 34.58], [1.7, 5.2, 59.61], [4.11, 1.04, 57.87], [6.52, 1.04, 55.82], [1.7, 5.21, 54.13], [4.11, 1.04, 52.41], [-0.71, 5.21, 50.36], [1.7, 5.21, 48.62], [4.11, 1.03, 45.58], [6.51, 1.04, 43.84], [1.7, 5.21, 41.79], [4.11, 1.04, 40.07], [-0.73, 5.22, 38.39], [1.7, 5.21, 36.31], [4.17, 0.99, 34.58]], "relaxed_positions_A": [[1.81, 1.05, 7.59], [0.0, 2.09, 8.13], [0.0, 0.0, 10.0], [-0.0, 2.09, 11.9], [1.81, 1.04, 12.33], [0.0, 2.09, 14.08], [1.81, 1.04, 14.52], [0.0, 0.0, 16.42], [1.81, 1.04, 18.31], [0.0, 2.09, 18.76], [1.81, 1.04, 20.5], [0.0, 2.09, 20.94], [0.0, 0.0, 22.84], [0.0, 2.09, 24.73], [1.81, 1.04, 25.18], [0.0, 2.08, 26.91], [1.81, 1.04, 27.35], [3.6, 6.25, 29.25], [1.8, 1.04, 31.09], [-0.01, 2.05, 31.62], [0.0, 4.18, 7.59], [-1.8, 5.22, 8.13], [-1.81, 3.13, 10.0], [-1.81, 5.21, 11.9], [0.0, 4.17, 12.33], [-1.81, 5.21, 14.08], [0.0, 4.17, 14.52], [-1.81, 3.13, 16.42], [0.0, 4.17, 18.31], [-1.81, 5.21, 18.76], [0.0, 4.17, 20.5], [-1.81, 5.21, 20.94], [-1.81, 3.13, 22.84], [-1.81, 5.21, 24.73], [0.0, 4.17, 25.18], [-1.81, 5.21, 26.91], [-0.0, 4.17, 27.36], [5.42, 3.13, 29.25], [0.0, 4.17, 31.13], [-1.78, 5.22, 31.63], [5.42, 1.05, 7.59], [3.61, 2.09, 8.13], [3.61, 0.0, 10.0], [3.61, 2.09, 11.9], [5.42, 1.04, 12.33], [3.61, 2.09, 14.08], [5.42, 1.04, 14.52], [3.61, 0.0, 16.42], [5.42, 1.04, 18.31], [3.61, 2.09, 18.76], [5.42, 1.04, 20.5], [3.61, 2.09, 20.94], [3.61, 0.0, 22.84], [3.61, 2.09, 24.73], [5.42, 1.04, 25.18], [3.61, 2.08, 26.91], [5.42, 1.04, 27.36], [3.61, -0.0, 29.25], [5.41, 1.04, 31.13], [3.59, 2.11, 31.62], [3.61, 4.18, 7.59], [1.81, 5.22, 8.13], [1.81, 3.13, 10.0], [1.8, 5.21, 11.9], [3.61, 4.17, 12.33], [1.81, 5.21, 14.08], [3.61, 4.17, 14.52], [1.81, 3.13, 16.42], [3.61, 4.17, 18.31], [1.81, 5.21, 18.76], [3.61, 4.17, 20.5], [1.81, 5.21, 20.94], [1.81, 3.13, 22.84], [1.81, 5.21, 24.73], [3.61, 4.17, 25.18], [1.81, 5.21, 26.91], [3.61, 4.17, 27.36], [1.8, 3.13, 29.25], [3.61, 4.18, 31.13], [1.8, 5.21, 31.64], [1.71, 1.03, 59.69], [0.51, 3.12, 57.95], [2.91, 3.12, 55.9], [1.71, 1.04, 54.21], [0.51, 3.12, 52.49], [6.53, 1.04, 50.44], [1.71, 1.04, 48.7], [0.5, 3.12, 45.66], [2.91, 3.12, 43.92], [1.71, 1.03, 41.87], [0.5, 3.12, 40.15], [6.54, 1.05, 38.45], [1.71, 1.03, 36.44], [0.51, 3.19, 34.66], [5.32, 3.12, 59.69], [4.12, 5.21, 57.95], [-0.7, 5.21, 55.9], [5.32, 3.12, 54.21], [4.12, 5.21, 52.49], [2.91, 3.12, 50.44], [5.32, 3.12, 48.7], [4.11, 5.2, 45.66], [-0.7, 5.21, 43.92], [5.32, 3.12, 41.87], [4.12, 5.21, 40.15], [2.91, 3.09, 38.45], [5.32, 3.12, 36.38], [4.06, 5.18, 34.66], [1.71, 5.2, 59.69], [4.12, 1.04, 57.95], [6.52, 1.04, 55.9], [1.71, 5.21, 54.21], [4.12, 1.04, 52.49], [-0.7, 5.21, 50.44], [1.71, 5.21, 48.7], [4.11, 1.03, 45.66], [6.52, 1.03, 43.92], [1.71, 5.21, 41.87], [4.12, 1.04, 40.15], [-0.72, 5.22, 38.45], [1.71, 5.21, 36.39], [4.16, 1.0, 34.66]], "largest_force_eV_per_A": 0.059}, "notes_on_the_results": {"warnings": ["Spin–orbit coupling may close or invert GeSb₂Te₄'s gap, so its edges may be out by a few tenths of an eV.", "The comparison with measurements had no search of the whole zone, and took every spin–orbit shift from r²SCAN, so it doesn't test how the edges of GeSb₂Te₄ are found here."]}, "run_times": ["structure search with the learned potential PET-MAD and D3 (122 atoms): 137 s on 16 vCPUs (Intel Xeon).", "r²SCAN+rVV10 potentials and edges of a bulk crystal in our DFT code, 2 runs (7 to 10 atoms): 8 to 18 s each on 16 vCPUs (AMD EPYC, Intel Xeon).", "HSE06 band edges of a bulk crystal in our DFT code, 2 runs (7 to 10 atoms): 9 to 31 s each on 16 vCPUs (AMD EPYC).", "r²SCAN+rVV10 relaxation of a slab in our DFT code, 3 runs (42 to 122 atoms): 56 to 1,083 s each on 16 vCPUs (AMD EPYC, Intel Xeon).", "r²SCAN+rVV10 single point of a slab in our DFT code, 3 runs (42 to 122 atoms): 46 to 256 s each on 16 vCPUs (AMD EPYC, Intel Xeon).", "HSE06 band edges of Zr₂N₂S, at listed points and over the zone, in our DFT code (10 atoms): 14 s on 16 vCPUs (AMD EPYC).", "HSE06 band edges of GeSb₂Te₄, at listed points and over the zone, in our DFT code (7 atoms): 35 s on 16 vCPUs (Intel Xeon).", "HSE06 band edges of GeSb₂Te₄ over the zone, without and with spin–orbit coupling, each started from r²SCAN, in our DFT code (7 atoms): 131 s on 16 vCPUs (Intel Xeon)."]}